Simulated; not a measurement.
{"formula": "Sr5Si3F", "space_group": "I4/mcm", "property": "band gap", "method": {"name": "HSE06, without phonons or spin–orbit coupling", "program": "dft", "known_error": "In our tests HSE06 and r²SCAN disagreed on which magnets are half-metals, as on Co₂MnSi and Co₂FeSi, and we have no test of one spin's gap against measurement."}, "notes": ["HSE06 exaggerates a metal's splitting of the spins, and can make a half-metal of one that really has no such gap, or no moments.", "The calculation keeps the crystal's symmetry, so it could miss a gap that needs orbitals or charges to order, or atoms to pair."], "caution": "The crystal's structure or ground state is in some doubt; see the notes after the results.", "structure": {"cell": {"a": 8.091, "c": 15.662}, "sites": [["Sr", "4c", 0, 0, 0], ["Sr", "16l", 0.1678, 0.6678, 0.1502], ["Si", "4a", 0, 0, 0.25], ["Si", "8h", 0.3949, 0.8949, 0], ["F", "4b", 0, 0.5, 0.25]], "relaxed_in": "r²SCAN", "starting_structure": "a guess, made by putting other elements into another crystal's structure, and relaxing or resizing it with learned potentials"}, "values": {"band_gap_eV": 0.0, "gap_of_one_spin_eV": 1.31}, "ground_state": {"method": "r²SCAN", "program": "dft", "energy_above_hull_meV_per_atom": 7, "band_gap_eV": 0.0, "magnetic_order": "ferromagnetic", "kind_of_order_is_decided_in_this_method": false}, "notes_on_the_results": {"notes": ["It is a half-metal in HSE06: the majority spin has a gap of 1.31 eV, with the Fermi level about 0.1 eV above the gap's lower edge.", "In r²SCAN it isn't a half-metal.", "The remaining notes are on the crystal's structure and ground state.", "The magnetic order is undecided, since a rougher run with opposed spins, which are slight within the atomic spheres, ended near or below parallel spins and wasn't followed up. DFT often gives a metal weak moments that the real one lacks, so this one's may not be real."]}, "run_times": {"this_property": ["HSE06 single point with band energies (18 atoms, 32 k-points, bands at 5 k-points, spin-polarised): 65 s on 16 vCPUs (AMD EPYC)."]}}